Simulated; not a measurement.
{"material": "P6₃/mmc MoS₂(0001) on P-43m Cu₃VS₄(110)", "family": "junctions of semiconductors and insulators", "design": {"substrate": "Cu3VS4", "film": "MoS2", "fit": 1}, "method": "One abrupt interface between two stoichiometric slabs in vacuum, at 0 K, with the film strained to the substrate. Indices are on the axes of each space group's standard setting. Each crystal was relaxed beforehand in r²SCAN+rVV10 in VASP. The learned potential PET-MAD ranked its faces and endings, and with D3 chose the arrangement, and but for magnetic metals and some other magnets set the film's thinning and inner displacements and each slab's far face, which DFT holds as they are. r²SCAN+rVV10 in our DFT code (PAW, 480 eV, dipole correction) relaxed up to 6 Å on each side of the interface, and the same atoms of each slab alone, for up to three pairs of endings. The values are those of the pair with the highest work of separation less the cost of its two cuts, which is the potential's less what the bare slabs gain in DFT. Band edges are those of the unstrained bulk crystals in HSE06, plus any spin–orbit shift from r²SCAN in VASP, lined up by the atoms' potentials in each slab's middle, and followed to the interface along any field there.", "check_against_measurements": {"summary": "The valence offsets were compared with published measurements on 103 pairs, whatever face was measured, and the conduction offsets on 40, many of them derived from measured gaps. They were 0.91 and 0.93 eV off (root mean square). Half of the valence offsets were within 0.38 eV, but 19 missed by over 1 eV, and the worst by 3.9 eV. Sorted afterwards, those with a face that is said to be made neutral by a partly filled plane, or with a warning of a field, did no better than predicting no change, and those with a gap of over 6 eV were about 1.2 eV off. The work and the dipole are unchecked. About a fifth of the library was added after this comparison: most of its magnets, ordered alloys and semimetals, every crystal of over 24 atoms, and those with Pr, Nd or a noble gas.", "properties": {"valence offset": {"bar": "missed, with a mean error in a change of 0.92 eV, against a bar of 0.35 and 1.76 for predicting no change", "least_change_taken_as_resolved": "0.95 eV"}, "conduction offset": {"bar": "missed, with a mean error in a change of 0.70 eV, against a bar of 0.35 and 1.42 for predicting no change", "least_change_taken_as_resolved": "0.95 eV"}}}, "warnings": ["Nothing tests how far the two crystals would react in time, or whether this interface could be grown. Other faces, endings or oxygen contents can give very different values."], "caution": "Some of these results are doubtful; see the notes after them.", "substrate": {"formula": "Cu3VS4", "space_group": "P-43m", "lattice_lengths_A": [5.342, 5.342, 5.342], "face": "(110)", "cells_in_the_ending": 1, "outer_planes_before_relaxing": "CuS, CuVS₂ at 1.9 Å (the cut goes through a plane of Cu₂S₂, and leaves it partly filled, with CuS)", "on_the_relaxed_bare_face": "each element's outermost atom lies at a depth of 0.0 Å for S, 0.3 Å for Cu and 1.8 Å for V", "hse06_gap_eV": 2.0, "r2scan_rvv10_gap_without_spin_orbit_coupling_eV": 1.19, "spin_orbit_coupling_included": true, "bare_ionisation_energy_eV": 5.3, "bare_electron_affinity_eV": 3.29}, "film": {"formula": "MoS2", "space_group": "P6_3/mmc", "lattice_lengths_A": [3.175, 3.175, 12.402], "face": "(0001)", "cells_in_the_ending": 1, "outer_planes_before_relaxing": "S, Mo at 1.6 Å", "on_the_relaxed_bare_face": "each element's outermost atom lies at a depth of 0.0 Å for S and 1.6 Å for Mo", "note": "The lattice lengths are the unstrained crystal's, and the bare levels the strained film's.", "hse06_gap_eV": 1.45, "r2scan_rvv10_gap_without_spin_orbit_coupling_eV": 1.01, "spin_orbit_coupling_included": true, "bare_ionisation_energy_eV": 5.53, "bare_electron_affinity_eV": 4.09}, "fit": "10 cells of MoS₂(0001) on 2 of Cu₃VS₄(110), with [1-100] along [001], in 80.7 Å² and 216 atoms; the film is strained by −2.9% and −4.8% in the plane and +2.4% along its normal", "values": {"valence_offset_eV": -0.45, "conduction_offset_eV": -1.01, "work_of_separation_J_per_m2": 0.49, "shortest_distance_across_A": 2.18, "interface_dipole_eV": -0.22, "alignment": "staggered (type II), with the lower conduction edge in MoS₂ and the higher valence edge in Cu₃VS₄"}, "standard_errors": {}, "definitions": {"valence_offset_eV": "The film's valence edge less the substrate's.", "conduction_offset_eV": "The film's conduction edge less the substrate's.", "work_of_separation_J_per_m2": "The energy to part the interface into two relaxed slabs, with the film still strained.", "shortest_distance_across_A": "The shortest distance between an atom of the substrate and one of the film.", "interface_dipole_eV": "How far joining raises the film's levels against the substrate's, from where a common vacuum level puts them."}, "search": ["the learned potential PET-MAD, with D3's dispersion, relaxed 32 placings, and has a work of separation of 0.55 J/m² for this one", "Cu₃VS₄ ends, before relaxing and in one cell of its face, in CuS, CuVS₂ at 1.9 Å (the cut goes through a plane of Cu₂S₂, and leaves it partly filled, with CuS)", "MoS₂ ends, before relaxing and in one cell of its face, in S, Mo at 1.6 Å"], "other_endings": [], "bonding": "shortest distance across 2.18 Å (S–Cu, the film's atom first); contacts within 1.17 times their covalent radii and 0.7 Å of both atoms' shortest: S–Cu 2.5 per nm² at 2.18–2.27 Å", "structure": {"cell_A": [[5.342, 0.0, 0.0], [0.0, 15.11, 0.0], [0.0, 0.0, 60.48]], "symbols": "Cu S Cu V S S S Cu Cu S Cu V S S S Cu Cu S Cu V S S S Cu Cu S Cu V S S S Cu Cu S Cu V S S S Cu Cu S Cu V S S S Cu Cu S Cu V S S S Cu Cu S Cu V S S S Cu Cu S Cu V S S S Cu Cu S Cu V S S S Cu Cu S Cu V S S S Cu Cu S Cu V S S S Cu S Mo S S Mo S S Mo S S Mo S S Mo S S Mo S S Mo S S Mo S S Mo S S Mo S S Mo S S Mo S S Mo S S Mo S S Mo S S Mo S S Mo S S Mo S S Mo S S Mo S S Mo S S Mo S S Mo S S Mo S S Mo S S Mo S S Mo S S Mo S S Mo S S Mo S S Mo S S Mo S S Mo S S Mo S S Mo S S Mo S S Mo S S Mo S S Mo S S Mo S", "substrate_atoms": 96, "positions_from_the_learned_potential_A": [[2.9, 1.99, 7.11], [3.96, 0.12, 6.75], [5.34, 0.02, 8.56], [2.67, 15.09, 8.55], [1.36, 1.86, 8.64], [1.43, 5.79, 8.52], [3.94, 15.08, 10.36], [2.63, 5.66, 10.45], [2.69, 1.87, 10.48], [3.94, 3.78, 10.56], [0.0, 3.78, 12.36], [2.67, 3.78, 12.36], [1.4, 5.58, 12.36], [1.4, 1.98, 12.36], [3.95, 3.78, 14.16], [2.67, 1.89, 14.25], [2.67, 5.67, 14.25], [3.95, 0.0, 14.34], [0.0, 0.0, 16.14], [2.67, 0.0, 16.14], [1.4, 1.8, 16.14], [1.4, 5.75, 16.14], [3.95, 0.0, 17.94], [2.67, 5.67, 18.03], [2.67, 1.89, 18.03], [3.95, 3.78, 18.11], [0.0, 3.78, 19.92], [2.67, 3.78, 19.92], [1.4, 5.58, 19.92], [1.4, 1.98, 19.92], [3.95, 3.78, 21.72], [2.67, 1.89, 21.8], [2.67, 5.67, 21.8], [3.95, 0.0, 21.89], [0.0, 15.07, 23.68], [2.67, 15.11, 23.68], [1.36, 1.79, 23.63], [1.42, 5.77, 23.75], [3.95, 0.06, 25.47], [2.67, 5.74, 25.7], [2.69, 1.97, 25.42], [3.96, 3.85, 25.57], [0.06, 3.76, 27.35], [2.72, 3.64, 27.39], [1.51, 5.52, 27.71], [1.42, 1.94, 27.28], [4.01, 3.28, 29.06], [2.61, 4.95, 29.58], [2.9, 9.54, 7.11], [3.96, 7.68, 6.75], [5.34, 7.58, 8.56], [2.67, 7.54, 8.55], [1.36, 9.42, 8.64], [1.43, 13.35, 8.52], [3.94, 7.52, 10.36], [2.63, 13.21, 10.45], [2.69, 9.42, 10.48], [3.94, 11.33, 10.56], [0.0, 11.33, 12.36], [2.67, 11.33, 12.36], [1.4, 13.13, 12.36], [1.4, 9.53, 12.36], [3.95, 11.33, 14.16], [2.67, 9.44, 14.25], [2.67, 13.22, 14.25], [3.95, 7.55, 14.34], [0.0, 7.55, 16.14], [2.67, 7.55, 16.14], [1.4, 9.36, 16.14], [1.4, 13.31, 16.14], [3.95, 7.55, 17.94], [2.67, 13.22, 18.03], [2.67, 9.44, 18.03], [3.95, 11.33, 18.11], [0.0, 11.33, 19.92], [2.67, 11.33, 19.92], [1.4, 13.13, 19.92], [1.4, 9.53, 19.92], [3.95, 11.33, 21.72], [2.67, 9.44, 21.8], [2.67, 13.22, 21.8], [3.95, 7.55, 21.89], [0.0, 7.56, 23.71], [2.68, 7.58, 23.71], [1.4, 9.37, 23.69], [1.41, 13.3, 23.72], [3.94, 7.62, 25.51], [2.68, 13.3, 25.64], [2.66, 9.52, 25.58], [3.96, 11.41, 25.64], [0.09, 11.45, 27.39], [2.74, 11.39, 27.5], [1.49, 13.25, 27.63], [1.47, 9.65, 27.51], [4.07, 11.34, 29.18], [2.69, 13.09, 29.53], [4.4, 10.93, 53.73], [5.29, 9.42, 52.14], [4.4, 10.93, 50.54], [5.32, 9.42, 47.51], [4.42, 10.94, 45.91], [5.31, 9.43, 44.32], [4.42, 10.94, 41.16], [5.32, 9.43, 39.56], [4.42, 10.94, 37.97], [5.32, 9.44, 34.99], [4.44, 10.94, 33.37], [5.34, 9.42, 31.79], [4.4, 13.95, 53.73], [5.29, 12.44, 52.14], [4.4, 13.95, 50.54], [5.32, 12.45, 47.51], [4.42, 13.96, 45.91], [5.31, 12.45, 44.32], [4.42, 13.96, 41.16], [5.32, 12.45, 39.56], [4.42, 13.96, 37.97], [5.34, 12.48, 34.93], [4.45, 13.96, 33.29], [0.02, 12.42, 31.76], [1.73, 12.44, 53.73], [2.62, 10.93, 52.14], [1.73, 12.44, 50.54], [2.64, 10.94, 47.51], [1.75, 12.45, 45.91], [2.64, 10.94, 44.32], [1.75, 12.45, 41.16], [2.65, 10.94, 39.56], [1.75, 12.45, 37.97], [2.66, 10.96, 34.97], [1.78, 12.45, 33.34], [2.65, 10.89, 31.81], [4.4, 1.86, 53.73], [5.29, 0.35, 52.14], [4.4, 1.86, 50.54], [5.32, 0.36, 47.51], [4.42, 1.87, 45.91], [5.31, 0.36, 44.32], [4.42, 1.87, 41.16], [5.32, 0.36, 39.56], [4.42, 1.87, 37.97], [0.01, 0.36, 34.88], [4.44, 1.87, 33.3], [5.34, 0.37, 31.69], [1.73, 0.35, 53.73], [2.62, 13.95, 52.14], [1.73, 0.35, 50.54], [2.64, 13.96, 47.51], [1.75, 0.36, 45.91], [2.64, 13.96, 44.32], [1.75, 0.36, 41.16], [2.65, 13.96, 39.56], [1.75, 0.36, 37.97], [2.68, 13.99, 34.89], [1.78, 0.35, 33.27], [2.68, 13.91, 31.65], [4.4, 4.89, 53.73], [5.29, 3.37, 52.14], [4.4, 4.89, 50.54], [5.32, 3.38, 47.51], [4.42, 4.89, 45.91], [5.31, 3.38, 44.32], [4.42, 4.89, 41.16], [5.32, 3.38, 39.56], [4.42, 4.89, 37.97], [0.0, 3.36, 34.92], [4.45, 4.9, 33.35], [0.02, 3.4, 31.75], [1.73, 3.38, 53.73], [2.62, 1.86, 52.14], [1.73, 3.38, 50.54], [2.64, 1.87, 47.51], [1.75, 3.38, 45.91], [2.64, 1.87, 44.32], [1.75, 3.38, 41.16], [2.65, 1.87, 39.56], [1.75, 3.38, 37.97], [2.67, 1.85, 34.9], [1.78, 3.38, 33.33], [2.67, 1.89, 31.71], [4.4, 7.91, 53.73], [5.29, 6.4, 52.14], [4.4, 7.91, 50.54], [5.32, 6.4, 47.51], [4.42, 7.91, 45.91], [5.31, 6.4, 44.32], [4.42, 7.92, 41.16], [5.32, 6.4, 39.56], [4.42, 7.91, 37.97], [5.33, 6.39, 34.97], [4.44, 7.92, 33.39], [5.34, 6.44, 31.78], [1.73, 6.4, 53.73], [2.62, 4.88, 52.14], [1.73, 6.4, 50.54], [2.64, 4.89, 47.51], [1.75, 6.4, 45.91], [2.64, 4.89, 44.32], [1.75, 6.4, 41.16], [2.65, 4.89, 39.56], [1.75, 6.4, 37.97], [2.67, 4.88, 34.94], [1.76, 6.42, 33.38], [2.66, 4.95, 31.76], [1.73, 9.42, 53.73], [2.62, 7.91, 52.14], [1.73, 9.42, 50.54], [2.64, 7.91, 47.51], [1.75, 9.42, 45.91], [2.64, 7.91, 44.32], [1.75, 9.43, 41.16], [2.65, 7.91, 39.56], [1.75, 9.43, 37.97], [2.66, 7.91, 34.99], [1.76, 9.42, 33.41], [2.66, 7.94, 31.79]], "relaxed_positions_A": [[2.9, 1.99, 7.11], [3.96, 0.12, 6.75], [5.34, 0.02, 8.56], [2.67, 15.09, 8.55], [1.36, 1.86, 8.64], [1.43, 5.79, 8.52], [3.94, 15.08, 10.36], [2.63, 5.66, 10.45], [2.69, 1.87, 10.48], [3.94, 3.78, 10.56], [0.0, 3.78, 12.36], [2.67, 3.78, 12.36], [1.4, 5.58, 12.36], [1.4, 1.98, 12.36], [3.95, 3.78, 14.16], [2.67, 1.89, 14.25], [2.67, 5.67, 14.25], [3.95, 0.0, 14.34], [0.0, 0.0, 16.14], [2.67, 0.0, 16.14], [1.4, 1.8, 16.14], [1.4, 5.75, 16.14], [3.95, 0.0, 17.94], [2.67, 5.67, 18.03], [2.67, 1.89, 18.03], [3.95, 3.78, 18.11], [0.0, 3.78, 19.92], [2.67, 3.78, 19.92], [1.4, 5.58, 19.92], [1.4, 1.98, 19.92], [3.95, 3.78, 21.72], [2.67, 1.89, 21.8], [2.67, 5.67, 21.8], [3.95, 0.0, 21.89], [0.0, 15.09, 23.68], [2.67, 15.12, 23.68], [1.37, 1.8, 23.62], [1.41, 5.78, 23.75], [3.96, 0.06, 25.46], [2.67, 5.75, 25.7], [2.7, 1.96, 25.42], [3.95, 3.86, 25.57], [0.04, 3.74, 27.35], [2.7, 3.64, 27.38], [1.49, 5.51, 27.71], [1.4, 1.93, 27.27], [4.0, 3.27, 29.06], [2.62, 4.94, 29.58], [2.9, 9.54, 7.11], [3.96, 7.68, 6.75], [5.34, 7.58, 8.56], [2.67, 7.54, 8.55], [1.36, 9.42, 8.64], [1.43, 13.35, 8.52], [3.94, 7.52, 10.36], [2.63, 13.21, 10.45], [2.69, 9.42, 10.48], [3.94, 11.33, 10.56], [0.0, 11.33, 12.36], [2.67, 11.33, 12.36], [1.4, 13.13, 12.36], [1.4, 9.53, 12.36], [3.95, 11.33, 14.16], [2.67, 9.44, 14.25], [2.67, 13.22, 14.25], [3.95, 7.55, 14.34], [0.0, 7.55, 16.14], [2.67, 7.55, 16.14], [1.4, 9.36, 16.14], [1.4, 13.31, 16.14], [3.95, 7.55, 17.94], [2.67, 13.22, 18.03], [2.67, 9.44, 18.03], [3.95, 11.33, 18.11], [0.0, 11.33, 19.92], [2.67, 11.33, 19.92], [1.4, 13.13, 19.92], [1.4, 9.53, 19.92], [3.95, 11.33, 21.72], [2.67, 9.44, 21.8], [2.67, 13.22, 21.8], [3.95, 7.55, 21.89], [0.0, 7.57, 23.7], [2.68, 7.58, 23.71], [1.4, 9.38, 23.69], [1.41, 13.31, 23.72], [3.95, 7.62, 25.51], [2.68, 13.31, 25.63], [2.67, 9.53, 25.58], [3.96, 11.43, 25.64], [0.07, 11.45, 27.4], [2.73, 11.4, 27.48], [1.48, 13.26, 27.6], [1.46, 9.65, 27.49], [4.05, 11.37, 29.19], [2.69, 13.13, 29.51], [4.41, 10.93, 53.8], [5.3, 9.42, 52.2], [4.41, 10.93, 50.61], [5.33, 9.42, 47.57], [4.43, 10.94, 45.97], [5.32, 9.43, 44.38], [4.43, 10.94, 41.22], [5.33, 9.43, 39.63], [4.43, 10.94, 38.03], [5.33, 9.43, 35.0], [4.44, 10.93, 33.38], [5.34, 9.42, 31.8], [4.41, 13.95, 53.8], [5.3, 12.44, 52.2], [4.41, 13.95, 50.61], [5.33, 12.45, 47.57], [4.43, 13.96, 45.97], [5.32, 12.45, 44.38], [4.43, 13.96, 41.22], [5.33, 12.45, 39.63], [4.43, 13.96, 38.03], [5.34, 12.48, 34.94], [4.45, 13.96, 33.29], [0.02, 12.41, 31.76], [1.74, 12.44, 53.8], [2.63, 10.93, 52.2], [1.74, 12.44, 50.61], [2.65, 10.94, 47.57], [1.76, 12.45, 45.97], [2.65, 10.94, 44.38], [1.76, 12.45, 41.22], [2.66, 10.94, 39.63], [1.76, 12.45, 38.03], [2.67, 10.96, 34.98], [1.78, 12.44, 33.35], [2.65, 10.89, 31.81], [4.41, 1.86, 53.8], [5.3, 0.35, 52.2], [4.41, 1.86, 50.61], [5.33, 0.36, 47.57], [4.43, 1.87, 45.97], [5.32, 0.36, 44.38], [4.43, 1.87, 41.22], [5.33, 0.36, 39.63], [4.43, 1.87, 38.03], [0.01, 0.36, 34.87], [4.45, 1.87, 33.28], [5.34, 0.36, 31.67], [1.74, 0.35, 53.8], [2.63, 13.95, 52.2], [1.74, 0.35, 50.61], [2.65, 13.96, 47.57], [1.76, 0.36, 45.97], [2.65, 13.96, 44.38], [1.76, 0.36, 41.22], [2.66, 13.96, 39.63], [1.76, 0.36, 38.03], [2.68, 13.98, 34.88], [1.78, 0.35, 33.26], [2.67, 13.9, 31.65], [4.41, 4.89, 53.8], [5.3, 3.37, 52.2], [4.41, 4.89, 50.61], [5.33, 3.38, 47.57], [4.43, 4.89, 45.97], [5.32, 3.38, 44.38], [4.43, 4.89, 41.22], [5.33, 3.38, 39.63], [4.43, 4.89, 38.03], [0.01, 3.35, 34.91], [4.46, 4.9, 33.35], [0.03, 3.41, 31.74], [1.74, 3.38, 53.8], [2.63, 1.86, 52.2], [1.74, 3.38, 50.61], [2.65, 1.87, 47.57], [1.76, 3.38, 45.97], [2.65, 1.87, 44.38], [1.76, 3.38, 41.22], [2.66, 1.87, 39.63], [1.76, 3.38, 38.03], [2.68, 1.84, 34.88], [1.79, 3.38, 33.32], [2.67, 1.88, 31.69], [4.41, 7.91, 53.8], [5.3, 6.4, 52.2], [4.41, 7.91, 50.61], [5.33, 6.4, 47.57], [4.43, 7.91, 45.97], [5.32, 6.4, 44.38], [4.43, 7.92, 41.22], [5.33, 6.4, 39.63], [4.43, 7.91, 38.03], [5.33, 6.39, 34.98], [4.44, 7.91, 33.4], [5.35, 6.43, 31.77], [1.74, 6.4, 53.8], [2.63, 4.88, 52.2], [1.74, 6.4, 50.61], [2.65, 4.89, 47.57], [1.76, 6.4, 45.97], [2.65, 4.89, 44.38], [1.76, 6.4, 41.22], [2.66, 4.89, 39.63], [1.76, 6.4, 38.03], [2.68, 4.87, 34.94], [1.76, 6.42, 33.39], [2.66, 4.95, 31.76], [1.74, 9.42, 53.8], [2.63, 7.91, 52.2], [1.74, 9.42, 50.61], [2.65, 7.91, 47.57], [1.76, 9.42, 45.97], [2.65, 7.91, 44.38], [1.76, 9.43, 41.22], [2.66, 7.91, 39.63], [1.76, 9.43, 38.03], [2.67, 7.91, 35.0], [1.76, 9.42, 33.41], [2.66, 7.93, 31.8]], "largest_force_eV_per_A": 0.044}, "notes_on_the_results": {"warnings": ["Cu₃VS₄'s bare levels, and so the dipole, are those of its partly filled plane, and may be far from a real surface's. So may the line-up, where the crystals hardly bond."]}, "run_times": ["structure search with the learned potential PET-MAD and D3 (216 atoms): 270 s on 16 vCPUs (AMD EPYC).", "r²SCAN+rVV10 potentials and edges of a bulk crystal in our DFT code, 2 runs (6 to 8 atoms): 5 to 8 s each on 16 vCPUs (AMD EPYC, Intel Xeon).", "HSE06 band edges of a bulk crystal in our DFT code, 2 runs (6 to 8 atoms): 6 to 13 s each on 16 vCPUs (AMD EPYC).", "r²SCAN+rVV10 relaxation of a slab in our DFT code, 3 runs (96 to 216 atoms): 57 to 800 s each on 16 vCPUs (AMD EPYC).", "r²SCAN+rVV10 single point of a slab in our DFT code, 3 runs (96 to 216 atoms): 50 to 265 s each on 16 vCPUs (AMD EPYC)."]}